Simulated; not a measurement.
{"formula": "Sb2OSe2", "space_group": "C2/m", "property": "orbital make-up of the electronic states", "method": {"name": "r²SCAN+rVV10, with Löwdin's projections of the states", "program": "our DFT code", "known_error": "In our tests on 61 crystals, our DFT code and VASP agreed within 0.05 eV on a centre and 1 point on a share nine times in ten, but another choice of orbitals often changes a share by 10 to 60% of itself, and typically moves a centre by 0.1 eV, or by 0.3 for an early metal's d and 0.7 for a metal's p."}, "notes": ["Our DFT code projects the states on free atoms' orbitals, made orthogonal by Löwdin's method, and our own script averages over energy, so counts and shares are approximate.", "A shell's centre is the mean energy of the middle 80% of its filled states, over all its element's atoms, and its marks are the means around their 10% and 90% points. Its count includes its share of the bonds, so a formally empty shell has one too.", "What a shell has below the lowest energy that is counted, as in the 2s bands of N, O and F, is left out, so its count can be short.", "Energies are from the valence-band top, and states are counted down to −12 eV, or −17 for Sb 5s. A shell may have gaps between its marks, so its centre is a mean and needn't be a level. Weight in a distant band can pull a mark far out, and the centre too.", "The shares of the highest filled and the lowest empty state are means over any states that are degenerate with them. Those within 0.3 eV can differ, since a flatter band nearby can outweigh that state.", "The rest of the states lies in shells that aren't named, such as most elements' outer s, or in no orbital, as between the atoms.", "These states are calculated without spin–orbit coupling, which would split Sb 5p and Se 4p.", "The remaining notes are on the crystal's structure and ground state.", "Without spin–orbit coupling, a narrow gap in r²SCAN+rVV10 of a compound of Sb, Te, Hg or Tl can be too wide as well as too narrow."], "structure": {"cell": {"a": 11.375, "b": 4.107, "c": 10.526, "beta": 103.52}, "sites": [["Sb", "4i", 0.1144, 0, 0.3786], ["Sb", "4i", 0.2009, 0, 0.8713], ["O", "4i", 0.2586, 0, 0.0677], ["Se", "4i", 0.3462, 0, 0.4129], ["Se", "4i", 0.4131, 0, 0.8119]], "relaxed_in": "r²SCAN+rVV10", "starting_structure": "a guess, made by putting other elements into another crystal's structure, and relaxing or resizing it with learned potentials"}, "values": {"filled_shells": {"Sb 5s": {"electrons_per_atom": 1.8, "centre_eV": -7.6, "lower_mark_eV": -11.5, "upper_mark_eV": -1.1}, "Sb 5p": {"electrons_per_atom": 2.0, "centre_eV": -3.3, "lower_mark_eV": -5.5, "upper_mark_eV": -1.2}, "O 2p": {"electrons_per_atom": 5.0, "centre_eV": -3.93, "lower_mark_eV": -7.9, "upper_mark_eV": -1.6}, "Se 4p": {"electrons_per_atom": 4.5, "centre_eV": -2.16, "lower_mark_eV": -5.4, "upper_mark_eV": -0.4}}, "shares_within_0.3_eV_of_the_valence_band_top_percent": {"Se 4p": 70, "Sb 5s": 14, "Sb 5p": 8, "O 2p": 6, "the rest": 2}, "shares_within_0.3_eV_of_the_conduction_band_bottom_percent": {"Sb 5p": 54, "Se 4p": 25, "Sb 5s": 10, "O 2p": 1, "the rest": 10}, "shares_of_the_highest_filled_state_percent": {"Se 4p": 72, "Sb 5p": 12, "Sb 5s": 12, "O 2p": 3, "the rest": 2}, "shares_of_the_lowest_empty_state_percent": {"Sb 5p": 60, "Se 4p": 21, "Sb 5s": 9, "O 2p": 1, "the rest": 10}}, "ground_state": {"method": "r²SCAN+rVV10", "program": "our DFT code", "energy_above_hull_meV_per_atom": 6, "magnetic_order": "none"}, "notes_on_the_results": {"notes": ["The remaining notes are on the crystal's structure and ground state.", "The crystal's relaxation began in space group P-1 with 20 atoms in the primitive cell, and ended within 0.03 Å of the higher symmetry of space group C2/m."]}, "run_times": {"this_property": ["Our DFT code, r²SCAN+rVV10 single point with density of states (10 atoms, 147 k-points, 1,350-point k-mesh for the density of states): 40 s on 16 vCPUs (AMD EPYC)."]}}